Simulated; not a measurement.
{"material": "P6₃/mcm Hf₅Al₃N(10-10) on P-4m2 CdZnTe₂(100) [zincblende (110)]", "family": "metals on semiconductors and insulators", "design": {"substrate": "CdZnTe2", "film": "Hf5Al3N", "fit": 1}, "method": "One abrupt interface between two stoichiometric slabs in vacuum, at 0 K, with the film strained to the substrate. Indices are on the axes of each space group's standard setting. Each crystal was relaxed beforehand in r²SCAN+rVV10 in VASP. The learned potential PET-MAD ranked its faces and endings, and with D3 chose the arrangement, and but for magnetic metals and some other magnets set the film's thinning and inner displacements and each slab's far face, which DFT holds as they are. r²SCAN+rVV10 in our DFT code (PAW, 480 eV, dipole correction) relaxed up to 6 Å on each side of the interface, and the same atoms of each slab alone, for up to three pairs of endings. The values are those of the pair with the highest work of separation less the cost of its two cuts, which is the potential's less what the bare slabs gain in DFT. Band edges are those of the unstrained bulk crystals in HSE06, plus any spin–orbit shift from r²SCAN in VASP, lined up by the atoms' potentials in each slab's middle, and followed to the interface along any field there.", "check_against_measurements": {"summary": "The barriers were compared with published measurements on 249 pairs, whatever face was measured and with a pair's two barriers related by its measured gap, and were 0.45 eV off for electrons and 0.53 for holes (root mean square), with the largest misses on wide gaps. Their differences between two substrates under one metal beat predicting none, though for electrons only narrowly without the gaps of over 5 eV, but those between two metals on one substrate didn't: they were 0.44 eV off against 0.38, though 70% of those measured at 0.2 eV or more had the right sign. The works were compared with those of 62 pairs, mostly from liquid drops on ceramics or glass and then raised by 28% (the median by which the solid metals' calculated surface energies exceed their liquids' measured surface tensions), and were 0.76 J/m² too high on average, most of all on nitrides, SiC and diamond, and their differences were worse than predicting none (1.04 against 0.54 J/m²). The dipole is unchecked. Where two metals' barriers were calculated to differ by 0.65 eV or more, the measured difference was typically a third of that, so a ranking of metals is the calculation's, and may not hold in real contacts. The 25 electron barriers that were calculated at 0.6 eV or less, with 1.5 eV or more for holes, were 0.5 eV too low on average. About a fifth of the library was added after this comparison: most of its magnets, ordered alloys and semimetals, every crystal of over 24 atoms, and those with Pr, Nd or a noble gas. Eleven electron barriers with those metals, seven of them Cr's, were then 0.77 eV off, or 0.43 without Cr on BN, which was 2.2 eV too low. Three more were stopped unfinished.", "properties": {"electron barrier": {"bar": "missed, with an error in a change of substrate of 0.63 eV, against a bar of 0.40 and 1.31 for predicting no change", "least_change_taken_as_resolved": "0.65 eV"}, "hole barrier": {"bar": "missed, with an error in a change of substrate of 0.80 eV, against a bar of 0.40 and 1.71 for predicting no change", "least_change_taken_as_resolved": "0.8 eV"}}, "failed": {"a barrier's change between two metals on one substrate": "an error of 0.44 eV, against a bar of 0.40 and 0.38 for predicting no change", "work of separation": "an error in a change of 1.04 J/m², against a bar of 0.45 and 0.54 for predicting no change"}}, "known_limit": "Against measurements of liquid metals on crystals with a gap, this method's works of separation did worse than predicting no change. They are those of ideal, clean faces, and can be many times the measured ones, above all on diamond, SiC and nitrides.", "warnings": ["Under this face, CdZnTe₂'s ordered cell has planes with unlike shares of Cd and Zn, where a random alloy's are alike. So its bare levels and the values belong to this ordering and ending, and needn't be the alloy's.", "CdZnTe₂ is a small ordered cell, which stands for a crystal whose mixed atoms are usually disordered. Its gap and band edges may differ from a random one's by a few tenths of an eV.", "Nothing tests how far the two crystals would react in time, or whether this interface could be grown. Other faces, endings or oxygen contents can give very different values."], "caution": "Some of these results are doubtful; see the notes after them.", "substrate": {"formula": "CdZnTe2", "space_group": "P-4m2", "lattice_lengths_A": [4.431, 4.431, 6.381], "face": "(100)", "cells_in_the_ending": 1, "outer_planes_before_relaxing": "ZnTe, CdTe at 2.2 Å", "on_the_relaxed_bare_face": "each element's outermost atom lies at a depth of 0.0 Å for Te, 0.8 Å for Zn and 2.3 Å for Cd", "hse06_gap_eV": 1.53, "r2scan_rvv10_gap_without_spin_orbit_coupling_eV": 1.36, "spin_orbit_coupling_included": true, "bare_ionisation_energy_eV": 5.42, "bare_electron_affinity_eV": 3.89}, "film": {"formula": "Hf5Al3N", "space_group": "P6_3/mcm", "lattice_lengths_A": [8.031, 8.031, 5.629], "face": "(10-10)", "cells_in_the_ending": 1, "outer_planes_before_relaxing": "Al₂, Hf₂ at 0.5 Å, Hf₂ at 1.2 Å, Hf₂Al₂N₂ at 2.8 Å", "on_the_relaxed_bare_face": "each element's outermost atom lies at a depth of 0.0 Å for Al, 0.6 Å for Hf and 2.9 Å for N", "note": "The lattice lengths are the unstrained crystal's, and the bare levels the strained film's.", "bare_work_function_eV": 4.61}, "fit": "2 cells of Hf₅Al₃N(10-10) on 3 of CdZnTe₂(100), with [1-210] along [011], in 84.8 Å² and 132 atoms; the film is strained by −2.3% and −4.0% in the plane and +2.4% along its normal", "values": {"electron_barrier_eV": 0.26, "hole_barrier_eV": 1.27, "work_of_separation_J_per_m2": 1.39, "shortest_distance_across_A": 2.63, "interface_dipole_eV": 0.47}, "standard_errors": {"work_of_separation_J_per_m2": 0.02, "electron_barrier_eV": 0.21, "hole_barrier_eV": 0.21, "interface_dipole_eV": 0.23, "shortest_distance_across_A": 0.01}, "definitions": {"electron_barrier_eV": "The substrate's conduction edge less the Fermi level.", "hole_barrier_eV": "The Fermi level less the substrate's valence edge.", "work_of_separation_J_per_m2": "The energy to part the interface into two relaxed slabs, with the film still strained.", "shortest_distance_across_A": "The shortest distance between an atom of the substrate and one of the film.", "interface_dipole_eV": "How far joining raises the film's levels against the substrate's, from where a common vacuum level puts them.", "standard_errors": "Rough allowances for tied endings, a field in a slab, charge in r²SCAN's bands or a semimetal's gap on the k-mesh. They aren't statistical, and leave out the method's own error."}, "search": ["the learned potential PET-MAD, with D3's dispersion, relaxed 32 placings of 2 pairs of endings, and has a work of separation of 1.63 J/m² for this one", "CdZnTe₂ ends, before relaxing and in one cell of its face, in ZnTe, CdTe at 2.2 Å", "Hf₅Al₃N ends, before relaxing and in one cell of its face, in Al₂, Hf₂ at 0.5 Å, Hf₂ at 1.2 Å, Hf₂Al₂N₂ at 2.8 Å", "CdZnTe₂'s indices are on its ordered cell's axes, and its (100) is the (110) face of its parent zincblende"], "other_endings": ["in the same DFT with CdZnTe₂ ending in CdTe, ZnTe at 2.2 Å, which ranks 0.04 J/m² behind: electron barrier 0.13 eV, hole barrier 1.40 eV, dipole +0.69 eV and work of separation 1.35 J/m², with a bare ionisation energy of 5.32 eV for CdZnTe₂ and Al–Cd nearest across (its joined cell's furthest atom, of Te, moved 1.73 Å; less sure, for charge in r²SCAN's own bands and a rearranged joined cell)", "another pair of endings ties with the first, in this ranking or in the potential's alone, so its values could have come first"], "bonding": "shortest distance across 2.63 Å (Al–Te, the film's atom first); contacts within 1.17 times their covalent radii and 0.7 Å of both atoms' shortest: Al–Te 3.5 per nm² at 2.63–2.75 Å, Hf–Zn 10.6 per nm² at 2.64–3.30 Å, Al–Zn 3.5 per nm² at 2.72–2.78 Å, Hf–Te 8.3 per nm² at 2.92–3.25 Å", "structure": {"cell_A": [[4.431, 6.381, 0.0], [-8.861, 6.381, 0.0], [0.0, 0.0, 48.0]], "symbols": "Cd Te Zn Te Cd Te Zn Te Cd Te Zn Te Cd Te Zn Te Cd Te Zn Te Cd Te Zn Te Cd Te Zn Te Cd Te Zn Te Cd Te Zn Te Cd Te Zn Te Cd Te Zn Te Cd Te Zn Te Cd Te Zn Te Cd Te Zn Te Cd Te Zn Te Al Al Hf Hf Hf Hf Hf Hf Al Al N N Hf Hf Hf Hf Al Al Al Al Hf Hf Hf Hf Hf Hf Al Al N N Hf Hf Hf Hf Al Al Al Al Hf Hf Hf Hf Hf Hf Al Al N N Hf Hf Hf Hf Al Al Al Al Hf Hf Hf Hf Hf Hf Al Al N N Hf Hf Hf Hf Al Al", "substrate_atoms": 60, "positions_from_the_learned_potential_A": [[-4.43, 5.92, 7.39], [-2.22, 10.85, 6.67], [-2.22, 9.61, 8.98], [-4.43, 8.13, 9.04], [-4.43, 6.38, 11.24], [-2.22, 11.03, 11.24], [-2.22, 9.57, 13.46], [-4.43, 8.11, 13.46], [-4.43, 6.38, 15.67], [-2.22, 11.03, 15.67], [-2.22, 9.57, 17.89], [-4.43, 8.11, 17.89], [-4.43, 6.38, 20.1], [-2.22, 11.03, 20.1], [-2.18, 9.67, 22.37], [-4.39, 8.23, 22.2], [-4.31, 6.41, 24.26], [-6.64, 4.92, 24.52], [-6.3, 4.58, 27.16], [-3.98, 8.49, 26.28], [-4.43, 12.3, 7.39], [2.21, 4.46, 6.67], [2.21, 3.23, 8.98], [-0.0, 1.75, 9.04], [0.0, 0.0, 11.24], [2.22, 4.65, 11.24], [2.22, 3.19, 13.46], [0.0, 1.73, 13.46], [0.0, 0.0, 15.67], [2.22, 4.65, 15.67], [2.22, 3.19, 17.89], [0.0, 1.73, 17.89], [0.0, 0.0, 20.1], [2.22, 4.65, 20.1], [2.16, 3.15, 22.28], [-0.06, 1.66, 22.38], [4.19, 6.25, 24.54], [2.14, 4.31, 24.63], [-6.6, 9.33, 27.1], [2.91, 7.34, 27.01], [-0.0, 5.92, 7.39], [-2.22, 4.46, 6.67], [-2.22, 3.23, 8.98], [-0.0, 8.13, 9.04], [0.0, 6.38, 11.24], [-2.22, 4.65, 11.24], [-2.22, 3.19, 13.46], [-0.0, 8.11, 13.46], [0.0, 6.38, 15.67], [-2.22, 4.65, 15.67], [-2.22, 3.19, 17.89], [-0.0, 8.11, 17.89], [0.0, 6.38, 20.1], [-2.22, 4.65, 20.1], [-2.23, 3.13, 22.25], [-0.02, 8.12, 22.32], [0.08, 6.16, 24.33], [-2.23, 4.61, 24.54], [-2.03, 5.01, 27.15], [-0.37, 8.3, 26.28], [2.2, 7.15, 41.33], [-6.13, 9.57, 41.32], [-6.34, 6.77, 40.83], [0.27, 1.93, 40.69], [-4.72, 11.48, 39.9], [0.86, 5.19, 39.9], [2.41, 7.37, 38.33], [-6.28, 9.29, 38.34], [-0.46, 3.36, 38.37], [-7.83, 6.92, 38.37], [-4.15, 9.93, 38.34], [2.5, 5.14, 38.34], [0.87, 5.2, 36.73], [-4.73, 11.48, 36.73], [-6.36, 6.74, 36.0], [0.28, 1.95, 36.0], [-6.12, 9.47, 35.49], [2.26, 7.2, 35.49], [0.05, 4.01, 34.1], [-8.34, 6.27, 34.1], [-4.15, 9.93, 33.59], [2.5, 5.15, 33.59], [-6.95, 8.28, 32.88], [-1.35, 2.01, 32.87], [0.2, 4.21, 31.27], [-4.08, 12.47, 31.23], [1.76, 6.57, 31.2], [-5.64, 10.13, 31.25], [-6.38, 6.73, 31.29], [0.29, 1.96, 31.29], [-1.32, 2.03, 29.73], [-6.94, 8.3, 29.75], [-4.2, 9.87, 28.84], [2.55, 5.16, 28.92], [-8.16, 6.29, 28.31], [0.1, 3.97, 28.38], [-2.24, 10.34, 41.33], [-1.7, 6.38, 41.32], [-1.91, 3.58, 40.83], [-4.16, 5.12, 40.69], [-0.29, 8.29, 39.9], [-3.57, 8.38, 39.9], [-2.02, 10.56, 38.33], [-1.85, 6.1, 38.34], [-4.89, 6.55, 38.37], [-3.4, 3.73, 38.37], [0.28, 6.74, 38.34], [-1.93, 8.33, 38.34], [-3.56, 8.39, 36.73], [-0.3, 8.28, 36.73], [-1.93, 3.55, 36.0], [-4.15, 5.14, 36.0], [-1.69, 6.28, 35.49], [-2.17, 10.4, 35.49], [-4.38, 7.2, 34.1], [-3.91, 3.08, 34.1], [0.29, 6.74, 33.59], [-1.93, 8.34, 33.59], [-2.51, 5.11, 32.86], [-5.78, 5.18, 32.87], [-4.25, 7.37, 31.2], [0.39, 9.28, 31.21], [-2.64, 9.66, 31.21], [-1.19, 6.97, 31.18], [-1.92, 3.56, 31.28], [-4.15, 5.14, 31.29], [-5.82, 5.13, 29.77], [-2.48, 5.12, 29.76], [0.32, 6.75, 28.71], [-1.99, 8.28, 28.74], [-3.88, 3.3, 28.38], [-4.5, 6.91, 28.32]], "relaxed_positions_A": [[-4.43, 5.92, 7.39], [-2.22, 10.85, 6.67], [-2.22, 9.61, 8.98], [-4.43, 8.13, 9.04], [-4.43, 6.38, 11.24], [-2.22, 11.03, 11.24], [-2.22, 9.57, 13.46], [-4.43, 8.11, 13.46], [-4.43, 6.38, 15.67], [-2.22, 11.03, 15.67], [-2.22, 9.57, 17.89], [-4.43, 8.11, 17.89], [-4.43, 6.38, 20.1], [-2.22, 11.03, 20.1], [-2.19, 9.67, 22.39], [-4.39, 8.21, 22.2], [-4.32, 6.37, 24.26], [-6.67, 4.91, 24.53], [-6.35, 4.5, 27.19], [-4.07, 8.45, 26.28], [-4.43, 12.3, 7.39], [2.21, 4.46, 6.67], [2.21, 3.23, 8.98], [-0.0, 1.75, 9.04], [0.0, 0.0, 11.24], [2.22, 4.65, 11.24], [2.22, 3.19, 13.46], [0.0, 1.73, 13.46], [0.0, 0.0, 15.67], [2.22, 4.65, 15.67], [2.22, 3.19, 17.89], [0.0, 1.73, 17.89], [0.0, 0.0, 20.1], [2.22, 4.65, 20.1], [2.16, 3.13, 22.27], [-0.06, 1.66, 22.37], [4.18, 6.27, 24.57], [2.11, 4.35, 24.57], [-6.55, 9.53, 27.08], [2.93, 7.25, 27.04], [-0.0, 5.92, 7.39], [-2.22, 4.46, 6.67], [-2.22, 3.23, 8.98], [-0.0, 8.13, 9.04], [0.0, 6.38, 11.24], [-2.22, 4.65, 11.24], [-2.22, 3.19, 13.46], [0.0, 8.11, 13.46], [0.0, 6.38, 15.67], [-2.22, 4.65, 15.67], [-2.22, 3.19, 17.89], [0.0, 8.11, 17.89], [0.0, 6.38, 20.1], [-2.22, 4.65, 20.1], [-2.21, 3.17, 22.29], [-0.01, 8.14, 22.3], [0.03, 6.17, 24.3], [-2.23, 4.59, 24.6], [-1.95, 5.3, 27.22], [-0.36, 8.3, 26.28], [2.21, 7.13, 41.37], [-6.12, 9.55, 41.36], [-6.33, 6.75, 40.87], [0.28, 1.91, 40.73], [-4.71, 11.46, 39.94], [0.87, 5.17, 39.94], [2.43, 7.35, 38.37], [-6.26, 9.27, 38.38], [-0.44, 3.34, 38.41], [-7.82, 6.9, 38.41], [-4.14, 9.91, 38.38], [2.51, 5.12, 38.38], [0.88, 5.18, 36.77], [-4.72, 11.45, 36.77], [-6.35, 6.72, 36.04], [0.3, 1.93, 36.04], [-6.11, 9.45, 35.53], [2.28, 7.18, 35.53], [0.06, 3.99, 34.14], [-8.33, 6.25, 34.14], [-4.13, 9.91, 33.63], [2.51, 5.13, 33.63], [-6.93, 8.26, 32.91], [-1.33, 1.99, 32.9], [0.22, 4.2, 31.31], [-4.07, 12.45, 31.28], [1.76, 6.57, 31.26], [-5.6, 10.08, 31.29], [-6.37, 6.7, 31.3], [0.3, 1.95, 31.34], [-1.28, 2.01, 29.76], [-6.97, 8.3, 29.78], [-4.21, 9.78, 28.88], [2.58, 5.16, 29.04], [-8.19, 6.22, 28.37], [0.11, 4.0, 28.44], [-2.22, 10.32, 41.37], [-1.69, 6.36, 41.36], [-1.9, 3.56, 40.87], [-4.15, 5.1, 40.73], [-0.28, 8.27, 39.94], [-3.56, 8.36, 39.94], [-2.0, 10.54, 38.37], [-1.83, 6.08, 38.38], [-4.87, 6.53, 38.41], [-3.38, 3.71, 38.41], [0.29, 6.72, 38.38], [-1.92, 8.31, 38.38], [-3.55, 8.37, 36.77], [-0.29, 8.26, 36.77], [-1.92, 3.53, 36.04], [-4.13, 5.12, 36.04], [-1.68, 6.26, 35.53], [-2.15, 10.37, 35.53], [-4.37, 7.18, 34.14], [-3.9, 3.06, 34.14], [0.3, 6.72, 33.63], [-1.92, 8.32, 33.63], [-2.51, 5.1, 32.89], [-5.77, 5.15, 32.89], [-4.26, 7.37, 31.22], [0.41, 9.25, 31.22], [-2.63, 9.61, 31.24], [-1.19, 6.99, 31.21], [-1.9, 3.54, 31.32], [-4.15, 5.12, 31.31], [-5.83, 5.12, 29.8], [-2.47, 5.09, 29.8], [0.34, 6.78, 28.75], [-1.95, 8.24, 28.74], [-3.86, 3.33, 28.32], [-4.4, 6.78, 28.28]], "largest_force_eV_per_A": 0.051}, "notes_on_the_results": {"warnings": ["The Fermi level has reached r²SCAN's own conduction band, whose carriers hold it back, so the barriers are less sure. The edges are read just behind the relaxed atoms.", "The joined cell has rearranged, moving an atom of Zn in CdZnTe₂ by 2.2 Å, and another search could end elsewhere.", "The crystals have begun to react or mix, and the values include that. These atoms have lost at least half of their shortest bonds to their own crystal, and are bonded to the other: 1 Te of CdZnTe₂ (from Zn to Al) and 1 Zn of CdZnTe₂ (from Te to Hf)."]}, "run_times": ["structure search with the learned potential PET-MAD and D3 (132 atoms): 373 s on 16 vCPUs (AMD EPYC).", "r²SCAN+rVV10 potentials and edges of a bulk crystal in our DFT code (4 atoms): 5 s on 16 vCPUs (AMD EPYC).", "HSE06 band edges of a bulk crystal in our DFT code (4 atoms): 8 s on 16 vCPUs (AMD EPYC).", "r²SCAN+rVV10 relaxation of a slab in our DFT code, 5 runs (60 to 132 atoms): 40 to 943 s each on 16 vCPUs (Intel Xeon).", "r²SCAN+rVV10 single point of a slab in our DFT code, 5 runs (60 to 132 atoms): 160 to 702 s each on 16 vCPUs (AMD EPYC, Intel Xeon)."]}